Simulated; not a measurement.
{"series": "Thermal ALD on W(110) with NH3", "what_changes": "the metal's precursor", "about": "These values are gathered from the members' own records, and the series may have further members that aren't given here. A pair of members is compared in the methods that have both. The methods disagree on it if two put it in opposite orders, each by more than any stated margin, and it's otherwise too close to tell if one is within that margin. Signs are counted likewise. A percentage is null where the mean size is within the margin. Agreement between methods doesn't show that they're right.", "quantities": [{"quantity": "the lowest temperature at which the film grows, limited or not, in K", "methods_and_checks": ["Our own mean-field simulations of thermal ALD on one face of the film, every 25 °C from 50 to 650 °C, with rate constants from plane-wave DFT: rev-vdW-DF2's structures and vibrations, and each functional's single points. Doses are 10 Pa of the precursor for 2 s and 100 Pa of each co-reactant for 10 s. optB88-vdW is close kin to rev-vdW-DF2, and RPBE has no dispersion, which can give a molecule a false barrier to landing. The model has only the film's own surface and buries free carbon only where a quantity says so, so it can miss the decomposition that ends a real window. It assumes that by-products never return, so that an uphill cycle can run, that a dose of Si or B limits itself, and that just one layer of a compound film can react in a cycle, and mixes freely. It also assumes that H and a co-reactant's own species don't crowd the precursor's, though in DFT's layers they do. Many windows rest on that, so a note gives rev-vdW-DF2's value with shared crowding where it differs. Each cycle has its own list of steps, whose choice can change a carbon-bearing precursor's growth hundreds of times, and decide whether there is any. A full layer can jam, since a step's products need their whole size in it, which can give a false lack of growth. Growth can be very sensitive to those sizes: making one residue 7% smaller cut one cycle's a hundredfold, and giving fragments that differ only in H their own sizes, in place of one, moved some onsets by over 200 K, in several functionals alike. Growth counts as the film's where it's near its composition, the precursor doesn't go on depositing with its residues, and no one foreign solid stays favoured, with over one atom a nm² of its foreign elements on the face, through all the doses (in unlimited growth, the precursor's) of the last cycle, or of most of the last ones where they swing. One usually is after some dose, so a real film may be impure. Growth doesn't count as self-limited where a longer dose of the precursor, or of a co-reactant with Al or Zn, was found to raise the deposit steeply, to several layers. All four functionals put every checked deposition from a halide, a carbonyl or RuO4 too far uphill, by about half of its enthalpy's mean size, so a lack of growth, or etching, may be false even where they agree. This model missed our pass mark against published processes (70% of each outcome right, and temperatures within 50 K, better than guessing their median and 75% in order). So did an earlier version, whose cases guided its changes. It ran at its own doses, on flat faces, and is fitted to no case, but wasn't built blind to any. Growth counted, self-limited or not, at any temperature that the paper tried, unless one foreign solid stayed favoured. The figures are rev-vdW-DF2's. Its new cases are too few for a pass. Of 6 processes that grew the metal, it grew it in 3, but all of those are just old cases with one more dose. In 6 that grew an oxide or a nitride, it grew no metal, but nothing else either. For 7 precursors, its temperatures of decomposition were a mean 219 K from the published ones (42% of the absolute temperature; +162 K with its sign), or 120 K (23%; +40 K) if their carbon can become graphite, against 85 K for guessing their median. Many of the published ones are only upper bounds, and one is disputed. On the old cases, which are no test of the changes, it grew the metal in 19 of the 24 that did (RPBE in 4, and rev-vdW-DF2 in 2 if every adsorbate crowds every other), and wrongly in 3 of the 11 that didn't. It was off by 78 K (16%; +58 K) in 18 lowest reported temperatures of growth, against 47 K for guessing, and by 267 K (50%; +255 K) in 8 of decomposition, or 126 K (24%; +37 K) with graphite, against 86 K. Temperatures outside 50 to 650 °C count as those ends, and without graphite 9 of the 15 precursors didn't decompose below 650 °C. Most of the processes that grew the metal burn the ligands of Ru, Rh or Ir, and none confirms the model's growth from a chloride, or of a silicide or an aluminide. The model also missed our pass mark on published processes for Co, Cu, Ni, Pt, W and four nitrides, with no silicide or aluminide among them. They were listed beforehand, but the model was then changed after runs on closely related cycles, and a few weren't calculated. In rev-vdW-DF2 it grew the metal in 13 of 15 that did (7 if every adsorbate crowds every other, and 4 in RPBE), though two of those were only a Cu precursor's own decomposition. The count stayed at 13 until more of nitrogen's steps were added, which made it 14, but that came after these results had been seen, so the gain is no test. It grew the metal in just 2 of 12 more that had been set aside as poorer tests. It grew a conducting nitride in 2 of 10 that did, and only from 450 °C. Of 28 that gave an oxide, another nitride or nothing, it wrongly grew the conductor in 11 (4 with that crowding), and nothing in 14. With O₂ or O₃ as the only co-reactant, all 12 processes of Co, Cu, Ni and W really gave oxides, but it gave the metal in 7. It was off by a mean 122 K (23% of the absolute temperature; +89 K with its sign) in 11 lowest reported temperatures of growth, most of all on the nitrides, against 79 K for guessing their median. In 11 temperatures of decomposition, many only bounds and none on Cu or Ni, it was off by 264 K (51%; +264 K), or 135 K (26%; +84 K) with graphite, against 66 K. Those figures count as 650 °C the 2 that didn't grow below that, and the 7 that didn't decompose (1 with graphite)."], "members": [{"member": "W((CH3)3CN)2(N(CH3)2)2", "note": "None up to 923 K in rev-vdW-DF2, r²SCAN+rVV10, optB88-vdW and RPBE. The precursor's carbon has no sink in the model's main runs, so any that stays shuts the face, and limits the growth by assumption. A lack of deposition by the precursor alone, or a window's upper end, is therefore no sign that it's stable. In the other limit, if its carbon can also become graphite with no barrier, which may be too easy, the precursor alone first goes on depositing at 450 °C in rev-vdW-DF2. Only bare C atoms and chains become graphite, so any other fragments can jam the face, and delay that by over 100 K. Near or below the simulated amounts of NH* and N*, DFT's layers rebuild the face or react, so their saturation is unsure, and a real face may go on reacting."}, {"member": "W(C6H6)2", "note": "None up to 923 K in rev-vdW-DF2, r²SCAN+rVV10, optB88-vdW and RPBE. The precursor's carbon has no sink in the model's main runs, so any that stays shuts the face, and limits the growth by assumption. A lack of deposition by the precursor alone, or a window's upper end, is therefore no sign that it's stable. In the other limit, if its carbon can also become graphite with no barrier, which may be too easy, the precursor alone first goes on depositing at 200 °C in rev-vdW-DF2. Only bare C atoms and chains become graphite, so any other fragments can jam the face, and delay that by over 100 K. Near or below the simulated amounts of NH* and N*, DFT's layers rebuild the face or react, so their saturation is unsure, and a real face may go on reacting."}, {"member": "W(CH3)6", "note": "None up to 923 K in rev-vdW-DF2, r²SCAN+rVV10, optB88-vdW and RPBE. The precursor's carbon has no sink in the model's main runs, so any that stays shuts the face, and limits the growth by assumption. A lack of deposition by the precursor alone, or a window's upper end, is therefore no sign that it's stable. In the other limit, if its carbon can also become graphite with no barrier, which may be too easy, the precursor alone first goes on depositing at 100 °C in rev-vdW-DF2. Only bare C atoms and chains become graphite, so any other fragments can jam the face, and delay that by over 100 K. Near or below the simulated amounts of NH* and N*, DFT's layers rebuild the face or react, so their saturation is unsure, and a real face may go on reacting."}, {"member": "W(CO)6", "note": "None up to 923 K in rev-vdW-DF2, r²SCAN+rVV10, optB88-vdW and RPBE. The precursor's carbon has no sink in the model's main runs, so any that stays shuts the face, and limits the growth by assumption. A lack of deposition by the precursor alone, or a window's upper end, is therefore no sign that it's stable. In the other limit, if its carbon can also become graphite with no barrier, which may be too easy, the precursor alone still stops up to 650 °C in rev-vdW-DF2. Other residues, or fragments that don't reach bare C, can still shut the face, so that is no sign of stability either. Near or below the simulated amounts of NH* and N*, DFT's layers rebuild the face or react, so their saturation is unsure, and a real face may go on reacting."}, {"member": "WBr5", "note": "None up to 923 K in optB88-vdW and RPBE. With shared crowding, 698 K. WBr4 (which is assumed to be as volatile as WCl4) leaves as fast as its vapour pressure in the model allows at 150 °C in rev-vdW-DF2; 200 °C in optB88-vdW. That rate is an upper bound, and the pressure can be several powers of ten off, so any etching, onset or end of growth there is unsure. Up to 400 °C the film is etched as WBr4 (which is assumed to be as volatile as WCl4) in only some functionals (375 to 400 °C in RPBE), so that may be their error. Near or below the simulated amounts of NH* and N*, DFT's layers rebuild the face or react, so their saturation is unsure, and a real face may go on reacting.", "rev-vdW-DF2": 723.0, "r²SCAN+rVV10": 798.0}, {"member": "WCl5", "note": "None up to 923 K in RPBE. With shared crowding, 748 K. At 450 °C rev-vdW-DF2 favours solid WCl3 after WCl5, by 0.05 eV an atom. The model keeps such atoms on top, for another dose to remove, so a real film may be less pure, or that solid. WCl4 leaves as fast as its vapour pressure in the model allows at 125 °C in rev-vdW-DF2; 75 °C in r²SCAN+rVV10; 150 °C in optB88-vdW. That rate is an upper bound, and the pressure can be several powers of ten off, so any etching, onset or end of growth there is unsure. Up to 400 °C the film is etched as WCl4 in only some functionals (375 to 400 °C in RPBE), so that may be their error. Near or below the simulated amounts of NH* and N*, DFT's layers rebuild the face or react, so their saturation is unsure, and a real face may go on reacting.", "rev-vdW-DF2": 723.0, "r²SCAN+rVV10": 773.0, "optB88-vdW": 798.0}, {"member": "WCl6", "note": "None up to 923 K in RPBE. At 475 °C rev-vdW-DF2 favours solid WCl3 after WCl6, by 0.05 eV an atom. The model keeps such atoms on top, for another dose to remove, so a real film may be less pure, or that solid. WCl5 leaves as fast as its vapour pressure in the model allows at 50 °C in optB88-vdW. That rate is an upper bound, and the pressure can be several powers of ten off, so any etching, onset or end of growth there is unsure. Up to 400 °C the film is etched as WCl4 in only some functionals (375 to 400 °C in RPBE), so that may be their error. Near or below the simulated amounts of NH* and N*, DFT's layers rebuild the face or react, so their saturation is unsure, and a real face may go on reacting.", "rev-vdW-DF2": 748.0, "r²SCAN+rVV10": 773.0, "optB88-vdW": 823.0}, {"member": "WF6", "note": "None up to 923 K in RPBE. With shared crowding, 698 K. At 375 °C rev-vdW-DF2 favours solid W2N after NH3, by 0.04 eV an atom. The model keeps such atoms on top, for another dose to remove, so a real film may be less pure, or that solid. Up to 400 °C the film is etched as WF5 in only some functionals (350 to 400 °C in RPBE), so that may be their error. Near or below the simulated amounts of NH* and N*, DFT's layers rebuild the face or react, so their saturation is unsure, and a real face may go on reacting.", "rev-vdW-DF2": 623.0, "r²SCAN+rVV10": 673.0, "optB88-vdW": 673.0}, {"member": "WH2Cp2", "note": "None up to 923 K in rev-vdW-DF2, r²SCAN+rVV10, optB88-vdW and RPBE. As the precursor lands, a ligand already lets go of much of its hold on the metal, so its binding includes that, and its first barriers aren't those of the whole molecule. Whether a search finds such a form is partly chance, and can make similar precursors' binding differ by over 2 eV. The precursor's carbon has no sink in the model's main runs, so any that stays shuts the face, and limits the growth by assumption. A lack of deposition by the precursor alone, or a window's upper end, is therefore no sign that it's stable. In the other limit, if its carbon can also become graphite with no barrier, which may be too easy, the precursor alone first goes on depositing at 150 °C in rev-vdW-DF2. Only bare C atoms and chains become graphite, so any other fragments can jam the face, and delay that by over 100 K. Near or below the simulated amounts of NH* and N*, DFT's layers rebuild the face or react, so their saturation is unsure, and a real face may go on reacting."}, {"member": "WO2Cl2", "note": "None up to 923 K in rev-vdW-DF2, r²SCAN+rVV10, optB88-vdW and RPBE. In rev-vdW-DF2 WO2Cl2's dose is over 10,000 times its vapour pressure at 50 °C, so it would probably just condense there. The model doesn't let it, so any growth there may be false. Near or below the simulated amounts of NH*, N* and O*, DFT's layers rebuild the face or react, so their saturation is unsure, and a real face may go on reacting."}, {"member": "WOCl4", "note": "None up to 923 K in r²SCAN+rVV10 and RPBE. With shared crowding, 698 K. At 450 °C rev-vdW-DF2 favours solid WCl3 after WOCl4, by 0.04 eV an atom. The model keeps such atoms on top, for another dose to remove, so a real film may be less pure, or that solid. WCl4 leaves as fast as its vapour pressure in the model allows at 75 °C in r²SCAN+rVV10. That rate is an upper bound, and the pressure can be several powers of ten off, so any etching, onset or end of growth there is unsure. Up to 400 °C the film is etched as WOCl3 in only some functionals (400 °C in RPBE), so that may be their error. Near or below the simulated amounts of NH* and N*, DFT's layers rebuild the face or react, so their saturation is unsure, and a real face may go on reacting.", "rev-vdW-DF2": 723.0, "optB88-vdW": 773.0}, {"member": "WOF4", "note": "None up to 923 K in rev-vdW-DF2, r²SCAN+rVV10, optB88-vdW and RPBE. WO2F2 leaves as fast as its vapour pressure in the model allows at 200 to 250 °C in r²SCAN+rVV10; 175 to 200 °C in optB88-vdW. That rate is an upper bound, and the pressure can be several powers of ten off, so any etching, onset or end of growth there is unsure. Up to 400 °C the film is etched as WO2F2 in only some functionals (400 °C in RPBE), so that may be their error. Near or below the simulated amounts of NH*, N* and O*, DFT's layers rebuild the face or react, so their saturation is unsure, and a real face may go on reacting."}], "agreement": {"margin": 25.0, "all methods": {"on_each_member's_sign": {"agree": 5, "disagree": 0}, "on_each_pair's_order": {"agree": 4, "disagree": 0, "too_close_to_tell": 5}}, "r²SCAN+rVV10 against rev-vdW-DF2": {"on_each_member's_sign": {"agree": 4, "disagree": 0}, "on_each_pair's_order": {"agree": 3, "disagree": 0, "too_close_to_tell": 3}, "mean_difference": 50.0, "mean_absolute_difference_as_percent_of_the_mean_size": 7.1, "mean_absolute_difference_in_changes_between_members_as_percent_of_their_mean_size": 40.0}, "optB88-vdW against rev-vdW-DF2": {"on_each_member's_sign": {"agree": 4, "disagree": 0}, "on_each_pair's_order": {"agree": 3, "disagree": 0, "too_close_to_tell": 3}, "mean_difference": 62.5, "mean_absolute_difference_as_percent_of_the_mean_size": 8.9, "mean_absolute_difference_in_changes_between_members_as_percent_of_their_mean_size": 26.7}}}, {"quantity": "the lowest temperature at which one dose of the precursor by itself leaves a C atom a nm² in broken ligands, in K", "methods_and_checks": ["Our own mean-field simulations of thermal ALD on one face of the film, every 25 °C from 50 to 650 °C, with rate constants from plane-wave DFT: rev-vdW-DF2's structures and vibrations, and each functional's single points. Doses are 10 Pa of the precursor for 2 s and 100 Pa of each co-reactant for 10 s. optB88-vdW is close kin to rev-vdW-DF2, and RPBE has no dispersion, which can give a molecule a false barrier to landing. The model has only the film's own surface and buries free carbon only where a quantity says so, so it can miss the decomposition that ends a real window. It assumes that by-products never return, so that an uphill cycle can run, that a dose of Si or B limits itself, and that just one layer of a compound film can react in a cycle, and mixes freely. It also assumes that H and a co-reactant's own species don't crowd the precursor's, though in DFT's layers they do. Many windows rest on that, so a note gives rev-vdW-DF2's value with shared crowding where it differs. Each cycle has its own list of steps, whose choice can change a carbon-bearing precursor's growth hundreds of times, and decide whether there is any. A full layer can jam, since a step's products need their whole size in it, which can give a false lack of growth. Growth can be very sensitive to those sizes: making one residue 7% smaller cut one cycle's a hundredfold, and giving fragments that differ only in H their own sizes, in place of one, moved some onsets by over 200 K, in several functionals alike. Growth counts as the film's where it's near its composition, the precursor doesn't go on depositing with its residues, and no one foreign solid stays favoured, with over one atom a nm² of its foreign elements on the face, through all the doses (in unlimited growth, the precursor's) of the last cycle, or of most of the last ones where they swing. One usually is after some dose, so a real film may be impure. Growth doesn't count as self-limited where a longer dose of the precursor, or of a co-reactant with Al or Zn, was found to raise the deposit steeply, to several layers. All four functionals put every checked deposition from a halide, a carbonyl or RuO4 too far uphill, by about half of its enthalpy's mean size, so a lack of growth, or etching, may be false even where they agree. This model missed our pass mark against published processes (70% of each outcome right, and temperatures within 50 K, better than guessing their median and 75% in order). So did an earlier version, whose cases guided its changes. It ran at its own doses, on flat faces, and is fitted to no case, but wasn't built blind to any. Growth counted, self-limited or not, at any temperature that the paper tried, unless one foreign solid stayed favoured. The figures are rev-vdW-DF2's. Its new cases are too few for a pass. Of 6 processes that grew the metal, it grew it in 3, but all of those are just old cases with one more dose. In 6 that grew an oxide or a nitride, it grew no metal, but nothing else either. For 7 precursors, its temperatures of decomposition were a mean 219 K from the published ones (42% of the absolute temperature; +162 K with its sign), or 120 K (23%; +40 K) if their carbon can become graphite, against 85 K for guessing their median. Many of the published ones are only upper bounds, and one is disputed. On the old cases, which are no test of the changes, it grew the metal in 19 of the 24 that did (RPBE in 4, and rev-vdW-DF2 in 2 if every adsorbate crowds every other), and wrongly in 3 of the 11 that didn't. It was off by 78 K (16%; +58 K) in 18 lowest reported temperatures of growth, against 47 K for guessing, and by 267 K (50%; +255 K) in 8 of decomposition, or 126 K (24%; +37 K) with graphite, against 86 K. Temperatures outside 50 to 650 °C count as those ends, and without graphite 9 of the 15 precursors didn't decompose below 650 °C. Most of the processes that grew the metal burn the ligands of Ru, Rh or Ir, and none confirms the model's growth from a chloride, or of a silicide or an aluminide. The model also missed our pass mark on published processes for Co, Cu, Ni, Pt, W and four nitrides, with no silicide or aluminide among them. They were listed beforehand, but the model was then changed after runs on closely related cycles, and a few weren't calculated. In rev-vdW-DF2 it grew the metal in 13 of 15 that did (7 if every adsorbate crowds every other, and 4 in RPBE), though two of those were only a Cu precursor's own decomposition. The count stayed at 13 until more of nitrogen's steps were added, which made it 14, but that came after these results had been seen, so the gain is no test. It grew the metal in just 2 of 12 more that had been set aside as poorer tests. It grew a conducting nitride in 2 of 10 that did, and only from 450 °C. Of 28 that gave an oxide, another nitride or nothing, it wrongly grew the conductor in 11 (4 with that crowding), and nothing in 14. With O₂ or O₃ as the only co-reactant, all 12 processes of Co, Cu, Ni and W really gave oxides, but it gave the metal in 7. It was off by a mean 122 K (23% of the absolute temperature; +89 K with its sign) in 11 lowest reported temperatures of growth, most of all on the nitrides, against 79 K for guessing their median. In 11 temperatures of decomposition, many only bounds and none on Cu or Ni, it was off by 264 K (51%; +264 K), or 135 K (26%; +84 K) with graphite, against 66 K. Those figures count as 650 °C the 2 that didn't grow below that, and the 7 that didn't decompose (1 with graphite)."], "members": [{"member": "W((CH3)3CN)2(N(CH3)2)2", "note": "Perhaps lower in rev-vdW-DF2, r²SCAN+rVV10, optB88-vdW and RPBE. The precursor's carbon has no sink in the model's main runs, so any that stays shuts the face, and limits the growth by assumption. A lack of deposition by the precursor alone, or a window's upper end, is therefore no sign that it's stable. In the other limit, if its carbon can also become graphite with no barrier, which may be too easy, the precursor alone first goes on depositing at 450 °C in rev-vdW-DF2. Only bare C atoms and chains become graphite, so any other fragments can jam the face, and delay that by over 100 K. Near or below the simulated amounts of NH* and N*, DFT's layers rebuild the face or react, so their saturation is unsure, and a real face may go on reacting.", "rev-vdW-DF2": 323.0, "r²SCAN+rVV10": 323.0, "optB88-vdW": 323.0, "RPBE": 323.0}, {"member": "W(C6H6)2", "note": "None up to 923 K in RPBE. Perhaps lower in rev-vdW-DF2, r²SCAN+rVV10 and optB88-vdW. The precursor's carbon has no sink in the model's main runs, so any that stays shuts the face, and limits the growth by assumption. A lack of deposition by the precursor alone, or a window's upper end, is therefore no sign that it's stable. In the other limit, if its carbon can also become graphite with no barrier, which may be too easy, the precursor alone first goes on depositing at 200 °C in rev-vdW-DF2. Only bare C atoms and chains become graphite, so any other fragments can jam the face, and delay that by over 100 K.", "rev-vdW-DF2": 323.0, "r²SCAN+rVV10": 323.0, "optB88-vdW": 323.0}, {"member": "W(CH3)6", "note": "None up to 923 K in RPBE. Perhaps lower in rev-vdW-DF2, r²SCAN+rVV10 and optB88-vdW. The precursor's carbon has no sink in the model's main runs, so any that stays shuts the face, and limits the growth by assumption. A lack of deposition by the precursor alone, or a window's upper end, is therefore no sign that it's stable. In the other limit, if its carbon can also become graphite with no barrier, which may be too easy, the precursor alone first goes on depositing at 100 °C in rev-vdW-DF2. Only bare C atoms and chains become graphite, so any other fragments can jam the face, and delay that by over 100 K.", "rev-vdW-DF2": 323.0, "r²SCAN+rVV10": 323.0, "optB88-vdW": 323.0}, {"member": "W(CO)6", "note": "None up to 923 K in RPBE. Perhaps lower in r²SCAN+rVV10 and optB88-vdW. The precursor's carbon has no sink in the model's main runs, so any that stays shuts the face, and limits the growth by assumption. A lack of deposition by the precursor alone, or a window's upper end, is therefore no sign that it's stable. In the other limit, if its carbon can also become graphite with no barrier, which may be too easy, the precursor alone still stops up to 650 °C in rev-vdW-DF2. Other residues, or fragments that don't reach bare C, can still shut the face, so that is no sign of stability either.", "rev-vdW-DF2": 548.0, "r²SCAN+rVV10": 323.0, "optB88-vdW": 323.0}, {"member": "WH2Cp2", "note": "Perhaps lower in rev-vdW-DF2, r²SCAN+rVV10, optB88-vdW and RPBE. As the precursor lands, a ligand already lets go of much of its hold on the metal, so its binding includes that, and its first barriers aren't those of the whole molecule. Whether a search finds such a form is partly chance, and can make similar precursors' binding differ by over 2 eV. The precursor's carbon has no sink in the model's main runs, so any that stays shuts the face, and limits the growth by assumption. A lack of deposition by the precursor alone, or a window's upper end, is therefore no sign that it's stable. In the other limit, if its carbon can also become graphite with no barrier, which may be too easy, the precursor alone first goes on depositing at 150 °C in rev-vdW-DF2. Only bare C atoms and chains become graphite, so any other fragments can jam the face, and delay that by over 100 K.", "rev-vdW-DF2": 323.0, "r²SCAN+rVV10": 323.0, "optB88-vdW": 323.0, "RPBE": 323.0}], "agreement": {"margin": 25.0, "all methods but RPBE": {"on_each_member's_sign": {"agree": 5, "disagree": 0}, "on_each_pair's_order": {"agree": 0, "disagree": 0, "too_close_to_tell": 10}}, "all methods": {"on_each_member's_sign": {"agree": 5, "disagree": 0}, "on_each_pair's_order": {"agree": 0, "disagree": 0, "too_close_to_tell": 10}}, "r²SCAN+rVV10 against rev-vdW-DF2": {"on_each_member's_sign": {"agree": 5, "disagree": 0}, "on_each_pair's_order": {"agree": 0, "disagree": 0, "too_close_to_tell": 10}, "mean_difference": -45.0, "mean_absolute_difference_as_percent_of_the_mean_size": 12.2, "mean_absolute_difference_in_changes_between_members_as_percent_of_their_mean_size": 100.0}, "optB88-vdW against rev-vdW-DF2": {"on_each_member's_sign": {"agree": 5, "disagree": 0}, "on_each_pair's_order": {"agree": 0, "disagree": 0, "too_close_to_tell": 10}, "mean_difference": -45.0, "mean_absolute_difference_as_percent_of_the_mean_size": 12.2, "mean_absolute_difference_in_changes_between_members_as_percent_of_their_mean_size": 100.0}, "RPBE against rev-vdW-DF2": {"on_each_member's_sign": {"agree": 2, "disagree": 0}, "on_each_pair's_order": {"agree": 0, "disagree": 0, "too_close_to_tell": 1}, "mean_difference": 0.0, "mean_absolute_difference_as_percent_of_the_mean_size": 0.0, "mean_absolute_difference_in_changes_between_members_as_percent_of_their_mean_size": null}}}, {"quantity": "the lowest temperature at which the precursor by itself goes on depositing if its carbon can also become graphite with no barrier, in K", "methods_and_checks": ["Our own mean-field simulations of thermal ALD on one face of the film, every 25 °C from 50 to 650 °C, with rate constants from plane-wave DFT: rev-vdW-DF2's structures and vibrations, and each functional's single points. Doses are 10 Pa of the precursor for 2 s and 100 Pa of each co-reactant for 10 s. optB88-vdW is close kin to rev-vdW-DF2, and RPBE has no dispersion, which can give a molecule a false barrier to landing. The model has only the film's own surface and buries free carbon only where a quantity says so, so it can miss the decomposition that ends a real window. It assumes that by-products never return, so that an uphill cycle can run, that a dose of Si or B limits itself, and that just one layer of a compound film can react in a cycle, and mixes freely. It also assumes that H and a co-reactant's own species don't crowd the precursor's, though in DFT's layers they do. Many windows rest on that, so a note gives rev-vdW-DF2's value with shared crowding where it differs. Each cycle has its own list of steps, whose choice can change a carbon-bearing precursor's growth hundreds of times, and decide whether there is any. A full layer can jam, since a step's products need their whole size in it, which can give a false lack of growth. Growth can be very sensitive to those sizes: making one residue 7% smaller cut one cycle's a hundredfold, and giving fragments that differ only in H their own sizes, in place of one, moved some onsets by over 200 K, in several functionals alike. Growth counts as the film's where it's near its composition, the precursor doesn't go on depositing with its residues, and no one foreign solid stays favoured, with over one atom a nm² of its foreign elements on the face, through all the doses (in unlimited growth, the precursor's) of the last cycle, or of most of the last ones where they swing. One usually is after some dose, so a real film may be impure. Growth doesn't count as self-limited where a longer dose of the precursor, or of a co-reactant with Al or Zn, was found to raise the deposit steeply, to several layers. All four functionals put every checked deposition from a halide, a carbonyl or RuO4 too far uphill, by about half of its enthalpy's mean size, so a lack of growth, or etching, may be false even where they agree. This model missed our pass mark against published processes (70% of each outcome right, and temperatures within 50 K, better than guessing their median and 75% in order). So did an earlier version, whose cases guided its changes. It ran at its own doses, on flat faces, and is fitted to no case, but wasn't built blind to any. Growth counted, self-limited or not, at any temperature that the paper tried, unless one foreign solid stayed favoured. The figures are rev-vdW-DF2's. Its new cases are too few for a pass. Of 6 processes that grew the metal, it grew it in 3, but all of those are just old cases with one more dose. In 6 that grew an oxide or a nitride, it grew no metal, but nothing else either. For 7 precursors, its temperatures of decomposition were a mean 219 K from the published ones (42% of the absolute temperature; +162 K with its sign), or 120 K (23%; +40 K) if their carbon can become graphite, against 85 K for guessing their median. Many of the published ones are only upper bounds, and one is disputed. On the old cases, which are no test of the changes, it grew the metal in 19 of the 24 that did (RPBE in 4, and rev-vdW-DF2 in 2 if every adsorbate crowds every other), and wrongly in 3 of the 11 that didn't. It was off by 78 K (16%; +58 K) in 18 lowest reported temperatures of growth, against 47 K for guessing, and by 267 K (50%; +255 K) in 8 of decomposition, or 126 K (24%; +37 K) with graphite, against 86 K. Temperatures outside 50 to 650 °C count as those ends, and without graphite 9 of the 15 precursors didn't decompose below 650 °C. Most of the processes that grew the metal burn the ligands of Ru, Rh or Ir, and none confirms the model's growth from a chloride, or of a silicide or an aluminide. The model also missed our pass mark on published processes for Co, Cu, Ni, Pt, W and four nitrides, with no silicide or aluminide among them. They were listed beforehand, but the model was then changed after runs on closely related cycles, and a few weren't calculated. In rev-vdW-DF2 it grew the metal in 13 of 15 that did (7 if every adsorbate crowds every other, and 4 in RPBE), though two of those were only a Cu precursor's own decomposition. The count stayed at 13 until more of nitrogen's steps were added, which made it 14, but that came after these results had been seen, so the gain is no test. It grew the metal in just 2 of 12 more that had been set aside as poorer tests. It grew a conducting nitride in 2 of 10 that did, and only from 450 °C. Of 28 that gave an oxide, another nitride or nothing, it wrongly grew the conductor in 11 (4 with that crowding), and nothing in 14. With O₂ or O₃ as the only co-reactant, all 12 processes of Co, Cu, Ni and W really gave oxides, but it gave the metal in 7. It was off by a mean 122 K (23% of the absolute temperature; +89 K with its sign) in 11 lowest reported temperatures of growth, most of all on the nitrides, against 79 K for guessing their median. In 11 temperatures of decomposition, many only bounds and none on Cu or Ni, it was off by 264 K (51%; +264 K), or 135 K (26%; +84 K) with graphite, against 66 K. Those figures count as 650 °C the 2 that didn't grow below that, and the 7 that didn't decompose (1 with graphite)."], "members": [{"member": "W((CH3)3CN)2(N(CH3)2)2", "note": "No temperature can be given in RPBE. The precursor's carbon has no sink in the model's main runs, so any that stays shuts the face, and limits the growth by assumption. A lack of deposition by the precursor alone, or a window's upper end, is therefore no sign that it's stable. In the other limit, if its carbon can also become graphite with no barrier, which may be too easy, the precursor alone first goes on depositing at 450 °C in rev-vdW-DF2. Only bare C atoms and chains become graphite, so any other fragments can jam the face, and delay that by over 100 K. Near or below the simulated amounts of NH* and N*, DFT's layers rebuild the face or react, so their saturation is unsure, and a real face may go on reacting.", "rev-vdW-DF2": 723.0, "r²SCAN+rVV10": 798.0, "optB88-vdW": 723.0}, {"member": "W(C6H6)2", "note": "No temperature can be given in RPBE. The precursor's carbon has no sink in the model's main runs, so any that stays shuts the face, and limits the growth by assumption. A lack of deposition by the precursor alone, or a window's upper end, is therefore no sign that it's stable. In the other limit, if its carbon can also become graphite with no barrier, which may be too easy, the precursor alone first goes on depositing at 200 °C in rev-vdW-DF2. Only bare C atoms and chains become graphite, so any other fragments can jam the face, and delay that by over 100 K.", "rev-vdW-DF2": 473.0, "r²SCAN+rVV10": 498.0, "optB88-vdW": 423.0}, {"member": "W(CH3)6", "note": "No temperature can be given in RPBE. With shared crowding, 423 K. The precursor's carbon has no sink in the model's main runs, so any that stays shuts the face, and limits the growth by assumption. A lack of deposition by the precursor alone, or a window's upper end, is therefore no sign that it's stable. In the other limit, if its carbon can also become graphite with no barrier, which may be too easy, the precursor alone first goes on depositing at 100 °C in rev-vdW-DF2. Only bare C atoms and chains become graphite, so any other fragments can jam the face, and delay that by over 100 K.", "rev-vdW-DF2": 373.0, "r²SCAN+rVV10": 398.0, "optB88-vdW": 373.0}, {"member": "W(CO)6", "note": "No temperature can be given in rev-vdW-DF2, r²SCAN+rVV10, optB88-vdW and RPBE. The precursor's carbon has no sink in the model's main runs, so any that stays shuts the face, and limits the growth by assumption. A lack of deposition by the precursor alone, or a window's upper end, is therefore no sign that it's stable. In the other limit, if its carbon can also become graphite with no barrier, which may be too easy, the precursor alone still stops up to 650 °C in rev-vdW-DF2. Other residues, or fragments that don't reach bare C, can still shut the face, so that is no sign of stability either."}, {"member": "WH2Cp2", "note": "With shared crowding, 448 K. As the precursor lands, a ligand already lets go of much of its hold on the metal, so its binding includes that, and its first barriers aren't those of the whole molecule. Whether a search finds such a form is partly chance, and can make similar precursors' binding differ by over 2 eV. The precursor's carbon has no sink in the model's main runs, so any that stays shuts the face, and limits the growth by assumption. A lack of deposition by the precursor alone, or a window's upper end, is therefore no sign that it's stable. In the other limit, if its carbon can also become graphite with no barrier, which may be too easy, the precursor alone first goes on depositing at 150 °C in rev-vdW-DF2. Only bare C atoms and chains become graphite, so any other fragments can jam the face, and delay that by over 100 K.", "rev-vdW-DF2": 423.0, "r²SCAN+rVV10": 448.0, "optB88-vdW": 423.0, "RPBE": 373.0}], "agreement": {"margin": 25.0, "all methods but RPBE": {"on_each_member's_sign": {"agree": 4, "disagree": 0}, "on_each_pair's_order": {"agree": 5, "disagree": 0, "too_close_to_tell": 1}}, "all methods": {"on_each_member's_sign": {"agree": 4, "disagree": 0}, "on_each_pair's_order": {"agree": 5, "disagree": 0, "too_close_to_tell": 1}}, "r²SCAN+rVV10 against rev-vdW-DF2": {"on_each_member's_sign": {"agree": 4, "disagree": 0}, "on_each_pair's_order": {"agree": 6, "disagree": 0}, "mean_difference": 37.5, "mean_absolute_difference_as_percent_of_the_mean_size": 7.5, "mean_absolute_difference_in_changes_between_members_as_percent_of_their_mean_size": 13.6}, "optB88-vdW against rev-vdW-DF2": {"on_each_member's_sign": {"agree": 4, "disagree": 0}, "on_each_pair's_order": {"agree": 5, "disagree": 0, "too_close_to_tell": 1}, "mean_difference": -12.5, "mean_absolute_difference_as_percent_of_the_mean_size": 2.5, "mean_absolute_difference_in_changes_between_members_as_percent_of_their_mean_size": 13.6}}}, {"quantity": "the width of the film's window of self-limited growth up to 400 °C, in K (25 for each temperature in it)", "methods_and_checks": ["Our own mean-field simulations of thermal ALD on one face of the film, every 25 °C from 50 to 650 °C, with rate constants from plane-wave DFT: rev-vdW-DF2's structures and vibrations, and each functional's single points. Doses are 10 Pa of the precursor for 2 s and 100 Pa of each co-reactant for 10 s. optB88-vdW is close kin to rev-vdW-DF2, and RPBE has no dispersion, which can give a molecule a false barrier to landing. The model has only the film's own surface and buries free carbon only where a quantity says so, so it can miss the decomposition that ends a real window. It assumes that by-products never return, so that an uphill cycle can run, that a dose of Si or B limits itself, and that just one layer of a compound film can react in a cycle, and mixes freely. It also assumes that H and a co-reactant's own species don't crowd the precursor's, though in DFT's layers they do. Many windows rest on that, so a note gives rev-vdW-DF2's value with shared crowding where it differs. Each cycle has its own list of steps, whose choice can change a carbon-bearing precursor's growth hundreds of times, and decide whether there is any. A full layer can jam, since a step's products need their whole size in it, which can give a false lack of growth. Growth can be very sensitive to those sizes: making one residue 7% smaller cut one cycle's a hundredfold, and giving fragments that differ only in H their own sizes, in place of one, moved some onsets by over 200 K, in several functionals alike. Growth counts as the film's where it's near its composition, the precursor doesn't go on depositing with its residues, and no one foreign solid stays favoured, with over one atom a nm² of its foreign elements on the face, through all the doses (in unlimited growth, the precursor's) of the last cycle, or of most of the last ones where they swing. One usually is after some dose, so a real film may be impure. Growth doesn't count as self-limited where a longer dose of the precursor, or of a co-reactant with Al or Zn, was found to raise the deposit steeply, to several layers. All four functionals put every checked deposition from a halide, a carbonyl or RuO4 too far uphill, by about half of its enthalpy's mean size, so a lack of growth, or etching, may be false even where they agree. This model missed our pass mark against published processes (70% of each outcome right, and temperatures within 50 K, better than guessing their median and 75% in order). So did an earlier version, whose cases guided its changes. It ran at its own doses, on flat faces, and is fitted to no case, but wasn't built blind to any. Growth counted, self-limited or not, at any temperature that the paper tried, unless one foreign solid stayed favoured. The figures are rev-vdW-DF2's. Its new cases are too few for a pass. Of 6 processes that grew the metal, it grew it in 3, but all of those are just old cases with one more dose. In 6 that grew an oxide or a nitride, it grew no metal, but nothing else either. For 7 precursors, its temperatures of decomposition were a mean 219 K from the published ones (42% of the absolute temperature; +162 K with its sign), or 120 K (23%; +40 K) if their carbon can become graphite, against 85 K for guessing their median. Many of the published ones are only upper bounds, and one is disputed. On the old cases, which are no test of the changes, it grew the metal in 19 of the 24 that did (RPBE in 4, and rev-vdW-DF2 in 2 if every adsorbate crowds every other), and wrongly in 3 of the 11 that didn't. It was off by 78 K (16%; +58 K) in 18 lowest reported temperatures of growth, against 47 K for guessing, and by 267 K (50%; +255 K) in 8 of decomposition, or 126 K (24%; +37 K) with graphite, against 86 K. Temperatures outside 50 to 650 °C count as those ends, and without graphite 9 of the 15 precursors didn't decompose below 650 °C. Most of the processes that grew the metal burn the ligands of Ru, Rh or Ir, and none confirms the model's growth from a chloride, or of a silicide or an aluminide. The model also missed our pass mark on published processes for Co, Cu, Ni, Pt, W and four nitrides, with no silicide or aluminide among them. They were listed beforehand, but the model was then changed after runs on closely related cycles, and a few weren't calculated. In rev-vdW-DF2 it grew the metal in 13 of 15 that did (7 if every adsorbate crowds every other, and 4 in RPBE), though two of those were only a Cu precursor's own decomposition. The count stayed at 13 until more of nitrogen's steps were added, which made it 14, but that came after these results had been seen, so the gain is no test. It grew the metal in just 2 of 12 more that had been set aside as poorer tests. It grew a conducting nitride in 2 of 10 that did, and only from 450 °C. Of 28 that gave an oxide, another nitride or nothing, it wrongly grew the conductor in 11 (4 with that crowding), and nothing in 14. With O₂ or O₃ as the only co-reactant, all 12 processes of Co, Cu, Ni and W really gave oxides, but it gave the metal in 7. It was off by a mean 122 K (23% of the absolute temperature; +89 K with its sign) in 11 lowest reported temperatures of growth, most of all on the nitrides, against 79 K for guessing their median. In 11 temperatures of decomposition, many only bounds and none on Cu or Ni, it was off by 264 K (51%; +264 K), or 135 K (26%; +84 K) with graphite, against 66 K. Those figures count as 650 °C the 2 that didn't grow below that, and the 7 that didn't decompose (1 with graphite)."], "members": [{"member": "W((CH3)3CN)2(N(CH3)2)2", "note": "The precursor's carbon has no sink in the model's main runs, so any that stays shuts the face, and limits the growth by assumption. A lack of deposition by the precursor alone, or a window's upper end, is therefore no sign that it's stable. In the other limit, if its carbon can also become graphite with no barrier, which may be too easy, the precursor alone first goes on depositing at 450 °C in rev-vdW-DF2. Only bare C atoms and chains become graphite, so any other fragments can jam the face, and delay that by over 100 K. Near or below the simulated amounts of NH* and N*, DFT's layers rebuild the face or react, so their saturation is unsure, and a real face may go on reacting.", "rev-vdW-DF2": 0.0, "r²SCAN+rVV10": 0.0, "optB88-vdW": 0.0, "RPBE": 0.0}, {"member": "W(C6H6)2", "note": "The precursor's carbon has no sink in the model's main runs, so any that stays shuts the face, and limits the growth by assumption. A lack of deposition by the precursor alone, or a window's upper end, is therefore no sign that it's stable. In the other limit, if its carbon can also become graphite with no barrier, which may be too easy, the precursor alone first goes on depositing at 200 °C in rev-vdW-DF2. Only bare C atoms and chains become graphite, so any other fragments can jam the face, and delay that by over 100 K. Near or below the simulated amounts of NH* and N*, DFT's layers rebuild the face or react, so their saturation is unsure, and a real face may go on reacting.", "rev-vdW-DF2": 0.0, "r²SCAN+rVV10": 0.0, "optB88-vdW": 0.0, "RPBE": 0.0}, {"member": "W(CH3)6", "note": "The precursor's carbon has no sink in the model's main runs, so any that stays shuts the face, and limits the growth by assumption. A lack of deposition by the precursor alone, or a window's upper end, is therefore no sign that it's stable. In the other limit, if its carbon can also become graphite with no barrier, which may be too easy, the precursor alone first goes on depositing at 100 °C in rev-vdW-DF2. Only bare C atoms and chains become graphite, so any other fragments can jam the face, and delay that by over 100 K. Near or below the simulated amounts of NH* and N*, DFT's layers rebuild the face or react, so their saturation is unsure, and a real face may go on reacting.", "rev-vdW-DF2": 0.0, "r²SCAN+rVV10": 0.0, "optB88-vdW": 0.0, "RPBE": 0.0}, {"member": "W(CO)6", "note": "The precursor's carbon has no sink in the model's main runs, so any that stays shuts the face, and limits the growth by assumption. A lack of deposition by the precursor alone, or a window's upper end, is therefore no sign that it's stable. In the other limit, if its carbon can also become graphite with no barrier, which may be too easy, the precursor alone still stops up to 650 °C in rev-vdW-DF2. Other residues, or fragments that don't reach bare C, can still shut the face, so that is no sign of stability either. Near or below the simulated amounts of NH* and N*, DFT's layers rebuild the face or react, so their saturation is unsure, and a real face may go on reacting.", "rev-vdW-DF2": 0.0, "r²SCAN+rVV10": 0.0, "optB88-vdW": 0.0, "RPBE": 0.0}, {"member": "WBr5", "note": "WBr4 (which is assumed to be as volatile as WCl4) leaves as fast as its vapour pressure in the model allows at 150 °C in rev-vdW-DF2; 200 °C in optB88-vdW. That rate is an upper bound, and the pressure can be several powers of ten off, so any etching, onset or end of growth there is unsure. Up to 400 °C the film is etched as WBr4 (which is assumed to be as volatile as WCl4) in only some functionals (375 to 400 °C in RPBE), so that may be their error. Near or below the simulated amounts of NH* and N*, DFT's layers rebuild the face or react, so their saturation is unsure, and a real face may go on reacting.", "rev-vdW-DF2": 0.0, "r²SCAN+rVV10": 0.0, "optB88-vdW": 0.0, "RPBE": 0.0}, {"member": "WCl5", "note": "WCl4 leaves as fast as its vapour pressure in the model allows at 125 °C in rev-vdW-DF2; 75 °C in r²SCAN+rVV10; 150 °C in optB88-vdW. That rate is an upper bound, and the pressure can be several powers of ten off, so any etching, onset or end of growth there is unsure. Up to 400 °C the film is etched as WCl4 in only some functionals (375 to 400 °C in RPBE), so that may be their error. Near or below the simulated amounts of NH* and N*, DFT's layers rebuild the face or react, so their saturation is unsure, and a real face may go on reacting.", "rev-vdW-DF2": 0.0, "r²SCAN+rVV10": 0.0, "optB88-vdW": 0.0, "RPBE": 0.0}, {"member": "WCl6", "note": "WCl5 leaves as fast as its vapour pressure in the model allows at 50 °C in optB88-vdW. That rate is an upper bound, and the pressure can be several powers of ten off, so any etching, onset or end of growth there is unsure. Up to 400 °C the film is etched as WCl4 in only some functionals (375 to 400 °C in RPBE), so that may be their error. Near or below the simulated amounts of NH* and N*, DFT's layers rebuild the face or react, so their saturation is unsure, and a real face may go on reacting.", "rev-vdW-DF2": 0.0, "r²SCAN+rVV10": 0.0, "optB88-vdW": 0.0, "RPBE": 0.0}, {"member": "WF6", "note": "With shared crowding, 0 K. At 375 °C rev-vdW-DF2 favours solid W2N after NH3, by 0.04 eV an atom. The model keeps such atoms on top, for another dose to remove, so a real film may be less pure, or that solid. Up to 400 °C the film is etched as WF5 in only some functionals (350 to 400 °C in RPBE), so that may be their error. Near or below the simulated amounts of NH* and N*, DFT's layers rebuild the face or react, so their saturation is unsure, and a real face may go on reacting.", "rev-vdW-DF2": 75.0, "r²SCAN+rVV10": 25.0, "optB88-vdW": 25.0, "RPBE": 0.0}, {"member": "WH2Cp2", "note": "As the precursor lands, a ligand already lets go of much of its hold on the metal, so its binding includes that, and its first barriers aren't those of the whole molecule. Whether a search finds such a form is partly chance, and can make similar precursors' binding differ by over 2 eV. The precursor's carbon has no sink in the model's main runs, so any that stays shuts the face, and limits the growth by assumption. A lack of deposition by the precursor alone, or a window's upper end, is therefore no sign that it's stable. In the other limit, if its carbon can also become graphite with no barrier, which may be too easy, the precursor alone first goes on depositing at 150 °C in rev-vdW-DF2. Only bare C atoms and chains become graphite, so any other fragments can jam the face, and delay that by over 100 K. Near or below the simulated amounts of NH* and N*, DFT's layers rebuild the face or react, so their saturation is unsure, and a real face may go on reacting.", "rev-vdW-DF2": 0.0, "r²SCAN+rVV10": 0.0, "optB88-vdW": 0.0, "RPBE": 0.0}, {"member": "WO2Cl2", "note": "In rev-vdW-DF2 WO2Cl2's dose is over 10,000 times its vapour pressure at 50 °C, so it would probably just condense there. The model doesn't let it, so any growth there may be false. Near or below the simulated amounts of NH*, N* and O*, DFT's layers rebuild the face or react, so their saturation is unsure, and a real face may go on reacting.", "rev-vdW-DF2": 0.0, "r²SCAN+rVV10": 0.0, "optB88-vdW": 0.0, "RPBE": 0.0}, {"member": "WOCl4", "note": "WCl4 leaves as fast as its vapour pressure in the model allows at 75 °C in r²SCAN+rVV10. That rate is an upper bound, and the pressure can be several powers of ten off, so any etching, onset or end of growth there is unsure. Up to 400 °C the film is etched as WOCl3 in only some functionals (400 °C in RPBE), so that may be their error. Near or below the simulated amounts of NH* and N*, DFT's layers rebuild the face or react, so their saturation is unsure, and a real face may go on reacting.", "rev-vdW-DF2": 0.0, "r²SCAN+rVV10": 0.0, "optB88-vdW": 0.0, "RPBE": 0.0}, {"member": "WOF4", "note": "WO2F2 leaves as fast as its vapour pressure in the model allows at 200 to 250 °C in r²SCAN+rVV10; 175 to 200 °C in optB88-vdW. That rate is an upper bound, and the pressure can be several powers of ten off, so any etching, onset or end of growth there is unsure. Up to 400 °C the film is etched as WO2F2 in only some functionals (400 °C in RPBE), so that may be their error. Near or below the simulated amounts of NH*, N* and O*, DFT's layers rebuild the face or react, so their saturation is unsure, and a real face may go on reacting.", "rev-vdW-DF2": 0.0, "r²SCAN+rVV10": 0.0, "optB88-vdW": 0.0, "RPBE": 0.0}], "agreement": {"margin": 25.0, "all methods but RPBE": {"on_each_member's_sign": {"agree": 0, "disagree": 0, "too_close_to_tell": 12}, "on_each_pair's_order": {"agree": 0, "disagree": 0, "too_close_to_tell": 66}}, "all methods": {"on_each_member's_sign": {"agree": 0, "disagree": 0, "too_close_to_tell": 12}, "on_each_pair's_order": {"agree": 0, "disagree": 0, "too_close_to_tell": 66}}, "r²SCAN+rVV10 against rev-vdW-DF2": {"on_each_member's_sign": {"agree": 0, "disagree": 0, "too_close_to_tell": 12}, "on_each_pair's_order": {"agree": 0, "disagree": 0, "too_close_to_tell": 66}, "mean_difference": -4.17, "mean_absolute_difference_as_percent_of_the_mean_size": null, "mean_absolute_difference_in_changes_between_members_as_percent_of_their_mean_size": null}, "optB88-vdW against rev-vdW-DF2": {"on_each_member's_sign": {"agree": 0, "disagree": 0, "too_close_to_tell": 12}, "on_each_pair's_order": {"agree": 0, "disagree": 0, "too_close_to_tell": 66}, "mean_difference": -4.17, "mean_absolute_difference_as_percent_of_the_mean_size": null, "mean_absolute_difference_in_changes_between_members_as_percent_of_their_mean_size": null}, "RPBE against rev-vdW-DF2": {"on_each_member's_sign": {"agree": 0, "disagree": 0, "too_close_to_tell": 12}, "on_each_pair's_order": {"agree": 0, "disagree": 0, "too_close_to_tell": 66}, "mean_difference": -6.25, "mean_absolute_difference_as_percent_of_the_mean_size": null, "mean_absolute_difference_in_changes_between_members_as_percent_of_their_mean_size": null}}}]}